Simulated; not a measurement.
{"series": "Sn clusters on bare TaC(100)", "what_changes": "the number of atoms", "about": "These values are gathered from the members' own records, and the series may have further members that aren't given here. A pair of members is compared in the methods that have both. The methods disagree on it if two put it in opposite orders, each by more than any stated margin, and it's otherwise too close to tell if one is within that margin. Signs are counted likewise. A percentage is null where the mean size is within the margin. Agreement between methods doesn't show that they're right.", "quantities": [{"quantity": "binding of the last atom, against a lone adatom, in eV", "methods_and_checks": ["Slab DFT in our DFT code, on the lowest flat and heaped clusters that a search with learned potentials and DFT found. Each semilocal method relaxed those, and any hybrid's or VASP's values are single points. A positive binding is a gain. One that breaks or much stretches a bond of the slab counts as reacted, and is used only where no other was found, or where most clusters react. A cluster is heaped if an atom sits on top of others, or stands over 1.2 Å above one and clearly further from the slab, so an upright one counts. Any other is called flat, and can be tilted, puckered or even three-dimensional. Either may be a saddle. This method missed our own marks against measurements. In r²SCAN+rVV10, dimers' binding on metals had a median error of 47% (0.09 eV; always guessing the measured median gives 34%), too strong in 6 of 14, with the right sign in 10 of 11 changes over 0.1 eV. Lone atoms' binding, nearly all on metals, had a median error of 26% (0.53 eV; always guessing the measured median gives 15%), too strong in 21 of 26, with the right sign in 48 of 62 changes over 0.1 eV. Whether the flat cluster of six is the lower gave the observed wetting in 50 of 59 pairs, and wrongly said 'wets' in 9 and 'does not wet' in 0, while guessing that metals alone are wetted gets 50. No nitride, silica or passivated face was among these. The search can miss a form's lowest cluster, and the slab, its mesh or a sheet's cell can be too small. A search of twice the effort from another seed, on 25 random pairs whose surface mostly stays intact, ended over 0.1 eV lower for 8 of 129 structures and as much higher for 1 (by at most 1.2 eV, or 11% of that one's binding against free atoms). It found 6 forms that the first hadn't, and missed 3. With a denser mesh (and a metal one layer thicker) or a wider sheet, the binding per atom of 12 clusters of four against free atoms moved by at most 0.09 eV (2%). Heaped less flat moved by at most 0.11 eV (10% of its mean size), but for one case whose new search missed the lowest heap, by 2.0 eV."], "members": [{"member": "2 atoms", "note": "Its own record lists doubts.", "r²SCAN+rVV10": 0.07, "RPBE": 0.14, "PBEsol": 0.16}, {"member": "3 atoms", "note": "Its own record lists doubts.", "r²SCAN+rVV10": -0.02, "RPBE": 0.03, "PBEsol": 0.08}, {"member": "4 atoms", "note": "Its own record lists doubts.", "r²SCAN+rVV10": -0.08, "RPBE": 0.0, "PBEsol": 0.06}, {"member": "5 atoms", "note": "Its own record lists doubts.", "r²SCAN+rVV10": -0.02, "RPBE": 0.03, "PBEsol": 0.06}, {"member": "6 atoms", "note": "Its own record lists doubts.", "r²SCAN+rVV10": -0.03, "RPBE": -0.01, "PBEsol": 0.03}], "agreement": {"margin": 0.05, "all methods": {"on_each_member's_sign": {"agree": 1, "disagree": 1, "too_close_to_tell": 3}, "on_each_pair's_order": {"agree": 4, "disagree": 0, "too_close_to_tell": 6}}, "RPBE against r²SCAN+rVV10": {"on_each_member's_sign": {"agree": 1, "disagree": 0, "too_close_to_tell": 4}, "on_each_pair's_order": {"agree": 4, "disagree": 0, "too_close_to_tell": 6}, "mean_difference": 0.054, "mean_absolute_difference_as_percent_of_the_mean_size": null, "mean_absolute_difference_in_changes_between_members_as_percent_of_their_mean_size": 45.2}, "PBEsol against r²SCAN+rVV10": {"on_each_member's_sign": {"agree": 1, "disagree": 1, "too_close_to_tell": 3}, "on_each_pair's_order": {"agree": 4, "disagree": 0, "too_close_to_tell": 6}, "mean_difference": 0.094, "mean_absolute_difference_as_percent_of_the_mean_size": null, "mean_absolute_difference_in_changes_between_members_as_percent_of_their_mean_size": 58.1}}}, {"quantity": "heaped less flat, for the whole cluster (positive if flat is lower), in eV", "methods_and_checks": ["Slab DFT in our DFT code, on the lowest flat and heaped clusters that a search with learned potentials and DFT found. Each semilocal method relaxed those, and any hybrid's or VASP's values are single points. A positive binding is a gain. One that breaks or much stretches a bond of the slab counts as reacted, and is used only where no other was found, or where most clusters react. A cluster is heaped if an atom sits on top of others, or stands over 1.2 Å above one and clearly further from the slab, so an upright one counts. Any other is called flat, and can be tilted, puckered or even three-dimensional. Either may be a saddle. This method missed our own marks against measurements. In r²SCAN+rVV10, dimers' binding on metals had a median error of 47% (0.09 eV; always guessing the measured median gives 34%), too strong in 6 of 14, with the right sign in 10 of 11 changes over 0.1 eV. Lone atoms' binding, nearly all on metals, had a median error of 26% (0.53 eV; always guessing the measured median gives 15%), too strong in 21 of 26, with the right sign in 48 of 62 changes over 0.1 eV. Whether the flat cluster of six is the lower gave the observed wetting in 50 of 59 pairs, and wrongly said 'wets' in 9 and 'does not wet' in 0, while guessing that metals alone are wetted gets 50. No nitride, silica or passivated face was among these. The search can miss a form's lowest cluster, and the slab, its mesh or a sheet's cell can be too small. A search of twice the effort from another seed, on 25 random pairs whose surface mostly stays intact, ended over 0.1 eV lower for 8 of 129 structures and as much higher for 1 (by at most 1.2 eV, or 11% of that one's binding against free atoms). It found 6 forms that the first hadn't, and missed 3. With a denser mesh (and a metal one layer thicker) or a wider sheet, the binding per atom of 12 clusters of four against free atoms moved by at most 0.09 eV (2%). Heaped less flat moved by at most 0.11 eV (10% of its mean size), but for one case whose new search missed the lowest heap, by 2.0 eV."], "members": [{"member": "4 atoms", "note": "Its own record lists doubts.", "r²SCAN+rVV10": 0.57, "RPBE": 0.49, "PBEsol": 0.68}, {"member": "5 atoms", "note": "Its own record lists doubts.", "r²SCAN+rVV10": 0.63, "RPBE": 0.58, "PBEsol": 0.75}, {"member": "6 atoms", "note": "Its own record lists doubts.", "r²SCAN+rVV10": 0.59, "RPBE": 0.5, "PBEsol": 0.65}], "agreement": {"margin": 0.05, "all methods": {"on_each_member's_sign": {"agree": 3, "disagree": 0}, "on_each_pair's_order": {"agree": 1, "disagree": 0, "too_close_to_tell": 2}}, "RPBE against r²SCAN+rVV10": {"on_each_member's_sign": {"agree": 3, "disagree": 0}, "on_each_pair's_order": {"agree": 1, "disagree": 0, "too_close_to_tell": 2}, "mean_difference": -0.0733, "mean_absolute_difference_as_percent_of_the_mean_size": 12.3, "mean_absolute_difference_in_changes_between_members_as_percent_of_their_mean_size": null}, "PBEsol against r²SCAN+rVV10": {"on_each_member's_sign": {"agree": 3, "disagree": 0}, "on_each_pair's_order": {"agree": 1, "disagree": 0, "too_close_to_tell": 2}, "mean_difference": 0.0967, "mean_absolute_difference_as_percent_of_the_mean_size": 16.2, "mean_absolute_difference_in_changes_between_members_as_percent_of_their_mean_size": null}}}]}